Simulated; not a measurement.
{"subject": "a clean grain boundary", "material": "HfN (rock salt)", "boundary": "Σ5 (001) twist boundary", "method": "Plane-wave PAW DFT in our DFT code, at 0 K, without vibrations or spin–orbit coupling. The cell is a periodic bicrystal of 116 atoms, with two equivalent boundaries about 14 Å apart. r²SCAN relaxed its atoms (to 0.01 eV/Å, from a shaken start in place of the program's test for saddles) and its third vector, with the other two held at r²SCAN's bulk lattice. The boundary's energy is the bicrystal's excess over the perfect crystal, on the same k-points in the plane. The work of separation is the energy to part one boundary into two faces in the same repeat, so it has no plastic work and no larger reconstruction. The faces are as the cut leaves them, and may keep part of the boundary. r²SCAN relaxed the faces on a coarser mesh, and their energy is on the bicrystal's. The values in PBEsol and RPBE are single points on r²SCAN's structures, scaled evenly to each method's own bulk volume. The bicrystal's mesh has 72 k-points, a Gaussian smearing of 0.15 eV is extrapolated to none, and the smooth cutoff's middle is 510 eV in r²SCAN, 480 eV in PBEsol and 480 eV in RPBE. The search for lower electronic states was on for these energies.", "search": "Potentials only proposed the structures. 1,371 trials, many with annealing, varied the grains' slide and the boundary's number of atoms, in repeats of up to 2 coincidence cells, at the crystal's own composition. Most ran on the learned potential NEP89, and the learned potential PET-MAD ranked the best. The first two searches, which were independent, ended on the same energy. r²SCAN relaxed 6 candidates, and this is the lowest that ended soundly, or the simplest within 0.003 J/m² plus 0.7% of it. The cut is the weakest that the potential found among 83 flat and wavy ones, with the two weakest compared in r²SCAN.", "lab_check": "Our energies of conducting compounds' boundaries have no lab check, as we found no usable measurement.", "our_tests": "These are of samples from all our crystals. Of 62 boundaries searched again, about three times as long and from other seeds, 4 fell by 3 to 5% in energy and no other by over 1%. In 30, grains 1.7 times as thick changed the energy by 1.3% on average (at most 6.5%), and the excess volume by 0.03 Å (10% of its mean). Relaxing 13 again, with no symmetry and the program's own tolerances and test for saddles, left 12 within 0.5%, while one grain of the other transformed. On six, VASP's r²SCAN was within 3% of our DFT code's in the work of separation, and in the energy within 4%, or 0.003 J/m² for a twin of 0.02.", "doubts": ["Its work of separation is an upper bound, as a larger repeat or a further search may find a weaker cut."], "geometry": {"disorientation_deg": 36.9, "lower_grain's_directions": {"x": "[310]", "y": "[-130]"}, "r²SCAN_lattice_constants_A": [4.525, 4.525, 4.525], "in_series": ["twist on (001), at 36.9° (the twist angle)"]}, "boundary_energy_J_m2": {"r²SCAN": 2.054, "PBEsol": 2.248, "RPBE": 1.786}, "r²SCAN_plain_faces": {"about": "r²SCAN relaxed the perfect crystal's slab, 14 Å thick or more and in its smallest repeat, at the flat cut on this plane that the potential found weakest. Where the grains' planes differ, it's the mean of their two slabs. The work to those faces is the work of that cleaving less the boundary's energy.", "work_of_cleaving_the_perfect_crystal_J_m2": 3.34, "work_of_separation_to_those_faces_J_m2": 1.29}, "r²SCAN_form": {"about": "A bond joins unlike atoms within 2.83 Å, so any between like atoms go uncounted. An atom is disturbed if its nearest shells, of twelve or more atoms, lie, as a root mean square, over a tenth of the shortest bond from their places in either grain. A hole's radius is the distance from its middle to the nearest nucleus. Counts are for one boundary.", "excess_volume_A3_per_A2": 0.58, "repeat_in_coincidence_cells": 1, "repeat's_area_A2": 51.2, "the_boundary's_plane_is": "no mirror or glide plane", "disturbed_atoms_per_nm2": 54.7, "net_bonds_missing_per_nm2": 11.7, "bonds_cut_in_separation_per_nm2": 15.6, "shortest_distances_A": {"bicrystal": {"Hf–Hf": 2.96, "Hf–N": 2.07, "N–N": 2.85}, "bulk": {"Hf–Hf": 3.2, "Hf–N": 2.26, "N–N": 3.2}}, "roomiest_hole's_radius_A": {"bicrystal": 2.44, "bulk": 1.96}}, "r²SCAN_sites": {"about": "The 10 most disturbed of the boundary's unlike sites, and then the bulk's.", "columns": ["element", "height_over_the_boundary_A", "in_each_repeat", "bonds", "shortest_bond_A", "mean_bond_A", "voronoi_volume_A3", "bader_charge_e"], "rows": [["Hf", 0.25, 4, 5, 2.08, 2.23, 13.6, 1.85], ["N", 0.21, 4, 5, 2.08, 2.22, 13.4, -1.89], ["N", -2.32, 1, 5, 2.12, 2.26, 14.6, -1.88], ["Hf", -2.25, 1, 5, 2.13, 2.26, 14.3, 1.99], ["N", -2.12, 4, 6, 2.2, 2.3, 11.9, -1.98], ["Hf", -2.13, 4, 6, 2.21, 2.3, 12.0, 1.99], ["N", 2.6, 1, 5, 2.21, 2.23, 14.0, -1.91], ["Hf", 2.54, 1, 5, 2.2, 2.24, 14.3, 1.62], ["Hf", 2.47, 4, 6, 2.24, 2.27, 11.7, 2.02], ["N", 2.5, 4, 6, 2.24, 2.27, 11.7, -2.01], ["Hf", "bulk", null, 6, 2.26, 2.26, 11.6, 2.02], ["N", "bulk", null, 6, 2.26, 2.26, 11.6, -2.02]]}, "r²SCAN_other_forms": [{"repeat_in_coincidence_cells": 2, "boundary_energy_J_m2": 2.088, "excess_volume_A3_per_A2": 0.79}, {"repeat_in_coincidence_cells": 1, "boundary_energy_J_m2": 2.149, "excess_volume_A3_per_A2": 1.0}], "r²SCAN_structure": {"about": "The relaxed bicrystal, in Cartesian Å. One boundary lies at z = 13.71, and the other at about 0.", "cell": [[7.155, 0.0, 0.0], [0.0, 7.155, 0.0], [-1.427, -1.435, 27.417]], "atoms": ["Hf 3.84 6.22 0.10", "Hf 5.23 2.40 0.10", "Hf 0.50 0.46 0.10", "Hf 1.89 3.79 0.10", "N 5.56 0.21 0.14", "N 0.16 2.65 0.14", "N 4.08 4.13 0.14", "N 1.65 5.89 0.14", "N 4.28 5.75 2.47", "N 1.45 4.27 2.48", "N 0.03 0.01 2.48", "N 5.70 2.84 2.48", "Hf 0.70 2.19 2.49", "Hf 5.03 0.66 2.49", "Hf 2.10 6.42 2.49", "Hf 3.63 3.59 2.49", "Hf 6.44 5.01 2.60", "N 2.86 1.43 2.67", "N 6.44 5.01 4.73", "Hf 4.28 5.75 4.75", "Hf 1.44 4.27 4.75", "Hf 5.70 2.85 4.76", "Hf 0.03 0.01 4.76", "N 5.01 0.72 4.76", "N 2.15 6.44 4.76", "N 3.58 3.58 4.76", "N 0.72 2.15 4.78", "Hf 2.86 1.43 4.78", "Hf 6.44 5.01 6.98", "N 4.29 5.72 7.01", "Hf 2.14 6.44 7.03", "N 5.72 2.86 7.03", "N 0.00 0.00 7.03", "Hf 3.58 3.58 7.03", "N 1.43 4.29 7.03", "Hf 5.02 0.72 7.03", "N 2.86 1.43 7.05", "Hf 0.71 2.15 7.08", "Hf 4.29 5.72 9.28", "N 6.44 5.01 9.28", "N 3.58 3.58 9.30", "N 2.15 6.44 9.30", "N 5.01 0.72 9.30", "Hf 1.45 4.31 9.31", "Hf -0.03 -0.01 9.31", "Hf 5.72 2.89 9.31", "Hf 2.87 1.41 9.31", "N 0.72 2.15 9.33", "N 4.29 5.72 11.39", "Hf 0.71 2.15 11.46", "Hf 5.05 0.73 11.57", "Hf 3.53 3.56 11.57", "Hf 2.12 6.49 11.57", "Hf 6.46 4.96 11.58", "N 1.45 4.31 11.58", "N 5.71 2.89 11.58", "N -0.03 -0.01 11.58", "N 2.87 1.41 11.59", "N 5.51 1.27 13.92", "N -0.16 4.51 13.92", "N 3.07 3.03 13.92", "N 1.59 -0.21 13.92", "Hf 5.26 3.36 13.96", "Hf -0.50 -0.46 13.96", "Hf 1.93 4.76 13.96", "Hf 3.32 0.93 13.96", "Hf 0.01 4.26 16.17", "Hf 5.75 1.44 16.17", "Hf 1.42 0.03 16.17", "Hf 2.83 2.86 16.17", "N -0.72 -0.73 16.21", "N 3.59 0.71 16.21", "N 4.99 3.59 16.21", "N 2.15 5.03 16.21", "Hf 4.29 5.72 16.25", "N 0.71 2.15 16.31", "N 4.29 5.73 18.45", "Hf 2.13 4.99 18.45", "Hf 3.56 0.72 18.45", "Hf -0.71 -0.69 18.45", "N 2.86 2.87 18.46", "N 0.00 4.29 18.46", "N 5.72 1.43 18.46", "Hf 5.02 3.57 18.46", "N 1.44 0.00 18.48", "Hf 0.72 2.15 18.52", "Hf 4.30 5.73 20.71", "N 5.01 3.58 20.72", "N 3.58 0.71 20.74", "N 2.15 5.01 20.74", "N -0.71 -0.72 20.74", "Hf 2.86 2.86 20.74", "Hf 5.73 1.43 20.74", "Hf 0.00 4.29 20.74", "N 0.71 2.14 20.76", "Hf 1.43 -0.01 20.77", "Hf 5.00 3.57 22.95", "N 4.29 5.72 23.00", "Hf 0.70 2.15 23.01", "N 2.86 2.85 23.02", "N 5.73 1.43 23.02", "N 0.01 4.29 23.02", "Hf 2.17 5.00 23.02", "Hf -0.72 -0.74 23.03", "Hf 3.59 0.73 23.03", "N 1.43 -0.01 23.03", "N 5.01 3.57 25.16", "Hf 1.44 -0.01 25.23", "N 3.58 0.69 25.26", "N 0.73 2.13 25.27", "N 2.14 5.01 25.27", "N -0.70 -0.71 25.27", "Hf 2.90 2.86 25.30", "Hf 4.31 5.69 25.31", "Hf -0.02 4.28 25.31", "Hf 5.72 1.46 25.31"]}, "run_times": ["search for the boundary's low forms, on the learned potential NEP89 (in LAMMPS) and the learned potential PET-MAD, 2 runs: 1,261 to 1,270 s each on 16 vCPUs (AMD EPYC).", "r²SCAN relaxation of the bulk, in our DFT code (2 atoms): 20 s on 16 vCPUs (AMD EPYC).", "r²SCAN relaxation of one form of the boundary, with single points of it and of the perfect crystal, in our DFT code, 4 runs (112 to 122 atoms): 1,054 to 2,902 s each on 16 vCPUs (Intel Xeon).", "r²SCAN relaxation of one form of the boundary, with single points of it and of the perfect crystal, in our DFT code, 2 runs (228 to 248 atoms): 1,159 to 4,109 s each on 32 vCPUs (AMD EPYC, Intel Xeon).", "r²SCAN single points of the bicrystal and the perfect crystal, in our DFT code, 3 runs (112 to 228 atoms): 91 to 222 s each on one H100.", "search for the weakest cut, on the learned potential PET-MAD (116 atoms): 108 s on 16 vCPUs (AMD EPYC).", "r²SCAN relaxation and single point of the cleaved cell, in our DFT code, 2 runs (116 atoms): 85 to 88 s each on one H100.", "PBEsol relaxation of the bulk, in our DFT code (2 atoms): 17 s on 16 vCPUs (AMD EPYC).", "PBEsol single points of the bicrystal and the perfect crystal, in our DFT code (116 atoms): 53 s on one H100.", "PBEsol single point of the cleaved cell, in our DFT code (116 atoms): 50 s on one H100.", "RPBE relaxation of the bulk, in our DFT code (2 atoms): 18 s on 16 vCPUs (AMD EPYC).", "RPBE single points of the bicrystal and the perfect crystal, in our DFT code (116 atoms): 41 s on one H100.", "RPBE single point of the cleaved cell, in our DFT code (116 atoms): 44 s on one H100.", "search for the perfect crystal's weakest flat cut, on the learned potential PET-MAD (14 atoms): 21 s on 8 vCPUs (AMD EPYC).", "r²SCAN relaxation and single point of the cleaved cell, in our DFT code (14 atoms): 235 s on 8 vCPUs (Intel Xeon)."]}